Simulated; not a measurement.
{"series": "Diffusion of Ta along grain boundaries of Rh (fcc)", "what_changes": "the boundary", "about": "These values are gathered from the members' own records, and the series may have further members that aren't given here. A pair of members is compared in the methods that have both. The methods disagree on it if two put it in opposite orders, each by more than any stated margin, and it's otherwise too close to tell if one is within that margin. Signs are counted likewise. A percentage is null where the mean size is within the margin. Agreement between methods doesn't show that they're right.", "quantities": [{"quantity": "activation energy in the easiest direction, in eV", "methods_and_checks": ["r²SCAN forms and saddles in the DFT code, from a learned potential's search, with the other methods as single points on those structures, scaled to their own lattices. They're at 0 K, with one defect in a small periodic cell. Each activation energy counts from the lowest state in its own cell, so a boundary that binds the mover can have a higher one than the crystal and still carry more. H, B, C, N and O were made to travel only as interstitials. This sort missed its lab check, of activation energies in metals. Differences between guests in one metal were off by 0.41 eV, or 148% of their measured size. Differences between metals' self-diffusion were off by 0.50 eV, or 54% of their measured size. Most guests' measurements are of the triple product, which includes segregation, and were compared with the route's top over the guest in the perfect crystal. The median of three of our higher-energy boundaries stood for a polycrystal. Each was taken in its easiest direction, though a real polycrystal needs the harder ones too."], "members": [{"member": "Σ3 (111)[1-10] symmetric tilt boundary", "r²SCAN": 3.36, "PBEsol": 3.69, "RPBE": 3.11}, {"member": "Σ11 (113)[1-10] symmetric tilt boundary", "r²SCAN": 2.32, "PBEsol": 2.56, "RPBE": 2.16}, {"member": "Σ3 (112)[1-10] symmetric tilt boundary", "r²SCAN": 2.65, "PBEsol": 2.85, "RPBE": 2.44}, {"member": "Σ9 (221)[1-10] symmetric tilt boundary", "r²SCAN": 2.65, "PBEsol": 2.73, "RPBE": 2.45}, {"member": "Σ5 (001) twist boundary", "r²SCAN": 1.97, "PBEsol": 2.06, "RPBE": 1.8}, {"member": "Σ9 (114)[1-10] symmetric tilt boundary", "r²SCAN": 2.96, "PBEsol": 3.31, "RPBE": 2.75}, {"member": "Σ7 (321)[-111] symmetric tilt boundary", "r²SCAN": 1.96, "PBEsol": 2.01, "RPBE": 1.77}, {"member": "Σ5 (210)[001] symmetric tilt boundary", "r²SCAN": 2.24, "PBEsol": 2.35, "RPBE": 2.05}, {"member": "Σ5 (310)[001] symmetric tilt boundary", "r²SCAN": 1.71, "PBEsol": 1.74, "RPBE": 1.55}], "agreement": {"margin": 0.05, "all methods": {"on_each_member's_sign": {"agree": 9, "disagree": 0}, "on_each_pair's_order": {"agree": 34, "disagree": 0, "too_close_to_tell": 2}}, "PBEsol against r²SCAN": {"on_each_member's_sign": {"agree": 9, "disagree": 0}, "on_each_pair's_order": {"agree": 34, "disagree": 0, "too_close_to_tell": 2}, "mean_difference": 0.164, "mean_absolute_difference_as_percent_of_the_mean_size": 6.8, "mean_absolute_difference_in_changes_between_members_as_percent_of_their_mean_size": 22.4}, "RPBE against r²SCAN": {"on_each_member's_sign": {"agree": 9, "disagree": 0}, "on_each_pair's_order": {"agree": 34, "disagree": 0, "too_close_to_tell": 2}, "mean_difference": -0.193, "mean_absolute_difference_as_percent_of_the_mean_size": 8.0, "mean_absolute_difference_in_changes_between_members_as_percent_of_their_mean_size": 5.3}}}, {"quantity": "segregation energy of the lowest state, in eV (negative where it's bound)", "methods_and_checks": ["r²SCAN forms and saddles in the DFT code, from a learned potential's search, with the other methods as single points on those structures, scaled to their own lattices. They're at 0 K, with one defect in a small periodic cell. Each activation energy counts from the lowest state in its own cell, so a boundary that binds the mover can have a higher one than the crystal and still carry more. H, B, C, N and O were made to travel only as interstitials. This sort missed its lab check, of activation energies in metals. Differences between guests in one metal were off by 0.41 eV, or 148% of their measured size. Differences between metals' self-diffusion were off by 0.50 eV, or 54% of their measured size. Most guests' measurements are of the triple product, which includes segregation, and were compared with the route's top over the guest in the perfect crystal. The median of three of our higher-energy boundaries stood for a polycrystal. Each was taken in its easiest direction, though a real polycrystal needs the harder ones too."], "members": [{"member": "Σ3 (111)[1-10] symmetric tilt boundary", "r²SCAN": -0.08, "PBEsol": -0.08, "RPBE": -0.07}, {"member": "Σ11 (113)[1-10] symmetric tilt boundary", "r²SCAN": -0.02, "PBEsol": -0.05, "RPBE": -0.01}, {"member": "Σ3 (112)[1-10] symmetric tilt boundary", "r²SCAN": -0.1, "PBEsol": -0.11, "RPBE": -0.09}, {"member": "Σ9 (221)[1-10] symmetric tilt boundary", "r²SCAN": -0.21, "PBEsol": -0.22, "RPBE": -0.19}, {"member": "Σ5 (001) twist boundary", "r²SCAN": -0.18, "PBEsol": -0.19, "RPBE": -0.17}, {"member": "Σ9 (114)[1-10] symmetric tilt boundary", "r²SCAN": -0.41, "PBEsol": -0.48, "RPBE": -0.36}, {"member": "Σ7 (321)[-111] symmetric tilt boundary", "r²SCAN": -0.06, "PBEsol": -0.11, "RPBE": -0.05}, {"member": "Σ5 (210)[001] symmetric tilt boundary", "r²SCAN": -0.1, "PBEsol": -0.12, "RPBE": -0.09}, {"member": "Σ5 (310)[001] symmetric tilt boundary", "r²SCAN": -0.22, "PBEsol": -0.22, "RPBE": -0.2}], "agreement": {"margin": 0.05, "all methods": {"on_each_member's_sign": {"agree": 7, "disagree": 0, "too_close_to_tell": 2}, "on_each_pair's_order": {"agree": 25, "disagree": 0, "too_close_to_tell": 11}}, "PBEsol against r²SCAN": {"on_each_member's_sign": {"agree": 8, "disagree": 0, "too_close_to_tell": 1}, "on_each_pair's_order": {"agree": 25, "disagree": 0, "too_close_to_tell": 11}, "mean_difference": -0.0222, "mean_absolute_difference_as_percent_of_the_mean_size": 14.5, "mean_absolute_difference_in_changes_between_members_as_percent_of_their_mean_size": 20.2}, "RPBE against r²SCAN": {"on_each_member's_sign": {"agree": 7, "disagree": 0, "too_close_to_tell": 2}, "on_each_pair's_order": {"agree": 26, "disagree": 0, "too_close_to_tell": 10}, "mean_difference": 0.0167, "mean_absolute_difference_as_percent_of_the_mean_size": 10.9, "mean_absolute_difference_in_changes_between_members_as_percent_of_their_mean_size": 8.8}}}, {"quantity": "activation energy in the easiest direction less the perfect crystal's, in eV", "methods_and_checks": ["r²SCAN forms and saddles in the DFT code, from a learned potential's search, with the other methods as single points on those structures, scaled to their own lattices. They're at 0 K, with one defect in a small periodic cell. Each activation energy counts from the lowest state in its own cell, so a boundary that binds the mover can have a higher one than the crystal and still carry more. H, B, C, N and O were made to travel only as interstitials. This sort missed its lab check, of activation energies in metals. Differences between guests in one metal were off by 0.41 eV, or 148% of their measured size. Differences between metals' self-diffusion were off by 0.50 eV, or 54% of their measured size. Most guests' measurements are of the triple product, which includes segregation, and were compared with the route's top over the guest in the perfect crystal. The median of three of our higher-energy boundaries stood for a polycrystal. Each was taken in its easiest direction, though a real polycrystal needs the harder ones too."], "members": [{"member": "Σ3 (111)[1-10] symmetric tilt boundary", "r²SCAN": -0.35, "PBEsol": -0.36, "RPBE": -0.34}, {"member": "Σ11 (113)[1-10] symmetric tilt boundary", "r²SCAN": -1.4, "PBEsol": -1.49, "RPBE": -1.29}, {"member": "Σ3 (112)[1-10] symmetric tilt boundary", "r²SCAN": -1.07, "PBEsol": -1.2, "RPBE": -1.01}, {"member": "Σ9 (221)[1-10] symmetric tilt boundary", "r²SCAN": -1.06, "PBEsol": -1.32, "RPBE": -1.0}, {"member": "Σ5 (001) twist boundary", "r²SCAN": -1.74, "PBEsol": -1.99, "RPBE": -1.65}, {"member": "Σ9 (114)[1-10] symmetric tilt boundary", "r²SCAN": -0.75, "PBEsol": -0.75, "RPBE": -0.7}, {"member": "Σ7 (321)[-111] symmetric tilt boundary", "r²SCAN": -1.75, "PBEsol": -2.04, "RPBE": -1.69}, {"member": "Σ5 (210)[001] symmetric tilt boundary", "r²SCAN": -1.47, "PBEsol": -1.71, "RPBE": -1.4}, {"member": "Σ5 (310)[001] symmetric tilt boundary", "r²SCAN": -2.0, "PBEsol": -2.31, "RPBE": -1.9}], "agreement": {"margin": 0.05, "all methods": {"on_each_member's_sign": {"agree": 9, "disagree": 0}, "on_each_pair's_order": {"agree": 34, "disagree": 0, "too_close_to_tell": 2}}, "PBEsol against r²SCAN": {"on_each_member's_sign": {"agree": 9, "disagree": 0}, "on_each_pair's_order": {"agree": 34, "disagree": 0, "too_close_to_tell": 2}, "mean_difference": -0.176, "mean_absolute_difference_as_percent_of_the_mean_size": 13.6, "mean_absolute_difference_in_changes_between_members_as_percent_of_their_mean_size": 22.4}, "RPBE against r²SCAN": {"on_each_member's_sign": {"agree": 9, "disagree": 0}, "on_each_pair's_order": {"agree": 34, "disagree": 0, "too_close_to_tell": 2}, "mean_difference": 0.0678, "mean_absolute_difference_as_percent_of_the_mean_size": 5.3, "mean_absolute_difference_in_changes_between_members_as_percent_of_their_mean_size": 5.5}}}, {"quantity": "activation energy of that mover's dilute flux in the easiest direction less the perfect crystal's, in eV (with the segregation energy counted)", "methods_and_checks": ["r²SCAN forms and saddles in the DFT code, from a learned potential's search, with the other methods as single points on those structures, scaled to their own lattices. They're at 0 K, with one defect in a small periodic cell. Each activation energy counts from the lowest state in its own cell, so a boundary that binds the mover can have a higher one than the crystal and still carry more. H, B, C, N and O were made to travel only as interstitials. This sort missed its lab check, of activation energies in metals. Differences between guests in one metal were off by 0.41 eV, or 148% of their measured size. Differences between metals' self-diffusion were off by 0.50 eV, or 54% of their measured size. Most guests' measurements are of the triple product, which includes segregation, and were compared with the route's top over the guest in the perfect crystal. The median of three of our higher-energy boundaries stood for a polycrystal. Each was taken in its easiest direction, though a real polycrystal needs the harder ones too."], "members": [{"member": "Σ3 (111)[1-10] symmetric tilt boundary", "r²SCAN": -0.43, "PBEsol": -0.44, "RPBE": -0.41}, {"member": "Σ11 (113)[1-10] symmetric tilt boundary", "r²SCAN": -1.41, "PBEsol": -1.54, "RPBE": -1.31}, {"member": "Σ3 (112)[1-10] symmetric tilt boundary", "r²SCAN": -1.17, "PBEsol": -1.31, "RPBE": -1.1}, {"member": "Σ9 (221)[1-10] symmetric tilt boundary", "r²SCAN": -1.27, "PBEsol": -1.54, "RPBE": -1.19}, {"member": "Σ5 (001) twist boundary", "r²SCAN": -1.93, "PBEsol": -2.19, "RPBE": -1.82}, {"member": "Σ9 (114)[1-10] symmetric tilt boundary", "r²SCAN": -1.16, "PBEsol": -1.23, "RPBE": -1.06}, {"member": "Σ7 (321)[-111] symmetric tilt boundary", "r²SCAN": -1.81, "PBEsol": -2.15, "RPBE": -1.74}, {"member": "Σ5 (210)[001] symmetric tilt boundary", "r²SCAN": -1.56, "PBEsol": -1.83, "RPBE": -1.49}, {"member": "Σ5 (310)[001] symmetric tilt boundary", "r²SCAN": -2.23, "PBEsol": -2.53, "RPBE": -2.1}], "agreement": {"margin": 0.05, "all methods": {"on_each_member's_sign": {"agree": 9, "disagree": 0}, "on_each_pair's_order": {"agree": 33, "disagree": 0, "too_close_to_tell": 3}}, "PBEsol against r²SCAN": {"on_each_member's_sign": {"agree": 9, "disagree": 0}, "on_each_pair's_order": {"agree": 33, "disagree": 0, "too_close_to_tell": 3}, "mean_difference": -0.199, "mean_absolute_difference_as_percent_of_the_mean_size": 13.8, "mean_absolute_difference_in_changes_between_members_as_percent_of_their_mean_size": 21.8}, "RPBE against r²SCAN": {"on_each_member's_sign": {"agree": 9, "disagree": 0}, "on_each_pair's_order": {"agree": 35, "disagree": 0, "too_close_to_tell": 1}, "mean_difference": 0.0833, "mean_absolute_difference_as_percent_of_the_mean_size": 5.8, "mean_absolute_difference_in_changes_between_members_as_percent_of_their_mean_size": 5.9}}}]}